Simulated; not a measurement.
{"material": "I4₁md NbAs(001) on Pnma SrGd₂O₄(001)", "family": "metals on semiconductors and insulators", "design": {"substrate": "SrGd2O4", "film": "NbAs", "fit": 1}, "method": "One abrupt interface between two stoichiometric slabs in vacuum, at 0 K, with the film strained to the substrate. The bulk runs that line the slabs up are on that build too, but HSE06's edges are from an earlier one, and keep the places that they have there against the middle of r²SCAN+rVV10's gap. Indices are on the axes of each space group's standard setting. Each crystal was relaxed beforehand in r²SCAN+rVV10 in VASP. The learned potential PET-MAD ranked its faces and endings, and with D3 chose the arrangement, and but for magnetic metals and some other magnets set the film's thinning and inner displacements and each slab's far face, which DFT holds as they are. On earlier builds of our DFT code (PAW, 480 eV, dipole correction), r²SCAN+rVV10 first relaxed up to 6 Å on each side of the interface, and the same atoms of each slab alone, for up to three pairs of endings. The reported pair is the one that then had the highest work of separation less the cost of its two cuts, which is the potential's less what the bare slabs gain in DFT. The (001) of NbAs is cut with its metal outermost. Wherever its bare slab's outer plane isn't yet wholly of As, the method starts that slab again with its outer bilayer slid and turned over, so that each Nb lies over an atom of As in the next bilayer, and each As over one of Nb. The film is then joined to the substrate again. PET-MAD, with D3, tries 48 placings of the two relaxed slabs as rigid bodies, and r²SCAN+rVV10 relaxes the best. That cell ends 0.51 J/m² below the first, so it's reported, and its positions from the learned potential are that placing's. In the reported joined cell, NbAs's outer plane is wholly of As. The other bare slab is the search's own, and may not be its lowest. Band edges are those of the unstrained bulk crystals in HSE06, plus any spin–orbit shift, lined up by the atoms' potentials in each slab's middle, and followed to the interface along any field there. The spin–orbit shifts of SrGd₂O₄ are from r²SCAN in VASP.", "check_against_measurements": {"summary": "The barriers were compared with published measurements on 249 pairs, whatever face was measured and with a pair's two barriers related by its measured gap, and were 0.45 eV off for electrons and 0.53 for holes (root mean square), with the largest misses on wide gaps. Their differences between two substrates under one metal beat predicting none, though for electrons only narrowly without the gaps of over 5 eV, but those between two metals on one substrate didn't: they were 0.44 eV off against 0.38, though 70% of those measured at 0.2 eV or more had the right sign. The works were compared with those of 62 pairs, mostly from liquid drops on ceramics or glass and then raised by 28% (the median by which the solid metals' calculated surface energies exceed their liquids' measured surface tensions), and were 0.76 J/m² too high on average, most of all on nitrides, SiC and diamond, and their differences were worse than predicting none (1.04 against 0.54 J/m²). The dipole is unchecked. Where two metals' barriers were calculated to differ by 0.65 eV or more, the measured difference was typically a third of that, so a ranking of metals is the calculation's, and may not hold in real contacts. The 25 electron barriers that were calculated at 0.6 eV or less, with 1.5 eV or more for holes, were 0.5 eV too low on average. About a fifth of the library was added after this comparison: most of its magnets, ordered alloys and semimetals, every crystal of over 24 atoms, and those with Pr, Nd or a noble gas. Eleven electron barriers with those metals, seven of them Cr's, were then 0.77 eV off, or 0.43 without Cr on BN, which was 2.2 eV too low. Three more were stopped unfinished.", "properties": {"electron barrier": {"bar": "missed, with an error in a change of substrate of 0.63 eV, against a bar of 0.40 and 1.31 for predicting no change", "least_change_taken_as_resolved": "0.65 eV"}, "hole barrier": {"bar": "missed, with an error in a change of substrate of 0.80 eV, against a bar of 0.40 and 1.71 for predicting no change", "least_change_taken_as_resolved": "0.8 eV"}}, "failed": {"a barrier's change between two metals on one substrate": "an error of 0.44 eV, against a bar of 0.40 and 0.38 for predicting no change", "work of separation": "an error in a change of 1.04 J/m², against a bar of 0.45 and 0.54 for predicting no change"}}, "known_limit": "Against measurements of liquid metals on crystals with a gap, this method's works of separation did worse than predicting no change. They are those of ideal, clean faces, and can be many times the measured ones, above all on diamond, SiC and nitrides.", "warnings": ["Only those faces of SrGd₂O₄ that have small cells were tried, so it may have one of lower energy.", "Nothing tests how far the two crystals would react in time, or whether this interface could be grown. Other faces, endings or oxygen contents can give very different values."], "caution": "Some of these results are doubtful; see the notes after them.", "substrate": {"formula": "SrGd2O4", "space_group": "Pnma", "lattice_lengths_A": [10.054, 3.45, 11.98], "face": "(001)", "cells_in_the_ending": 1, "outer_planes_before_relaxing": "O, O at 0.4 Å, Sr at 0.8 Å, Gd₂ at 1.3 Å", "on_the_relaxed_bare_face": "each element's outermost atom lies at a depth of 0.0 Å for O, 0.8 Å for Sr and 0.9 Å for Gd", "hse06_gap_eV": 5.09, "r2scan_rvv10_gap_without_spin_orbit_coupling_eV": 4.04, "spin_orbit_coupling_included": true, "bare_ionisation_energy_eV": 6.23, "bare_electron_affinity_eV": 1.14}, "film": {"formula": "NbAs", "space_group": "I4_1md", "lattice_lengths_A": [3.454, 3.454, 11.718], "face": "(001)", "cells_in_the_ending": 1, "outer_planes_before_relaxing": "Nb, As at 1.0 Å, Nb at 2.9 Å", "on_the_relaxed_bare_face": "each element's outermost atom lies at a depth of 0.0 Å for As and 1.0 Å for Nb", "note": "The lattice lengths are the unstrained crystal's, and the bare levels the strained film's.", "bare_work_function_eV": 4.44}, "fit": "3 cells of NbAs(001) on 1 of SrGd₂O₄(001), with [010] along [010], in 34.7 Å² and 80 atoms; the film is strained by −0.1% and −3.0% in the plane and +1.8% along its normal", "values": {"electron_barrier_eV": 2.52, "hole_barrier_eV": 2.57, "work_of_separation_J_per_m2": 0.93, "shortest_distance_across_A": 2.22, "interface_dipole_eV": 0.78}, "standard_errors": {}, "definitions": {"electron_barrier_eV": "The substrate's conduction edge less the Fermi level.", "hole_barrier_eV": "The Fermi level less the substrate's valence edge.", "work_of_separation_J_per_m2": "The energy to part the interface into two relaxed slabs, with the film still strained.", "shortest_distance_across_A": "The shortest distance between an atom of the substrate and one of the film.", "interface_dipole_eV": "How far joining raises the film's levels against the substrate's, from where a common vacuum level puts them."}, "search": ["the learned potential PET-MAD, with D3's dispersion, relaxed 32 placings, and has a work of separation of 2.69 J/m² for the first joined cell, against its own bare slabs", "SrGd₂O₄ ends, before relaxing and in one cell of its face, in O, O at 0.4 Å, Sr at 0.8 Å, Gd₂ at 1.3 Å", "NbAs ends, before relaxing and in one cell of its face, in Nb, As at 1.0 Å, Nb at 2.9 Å", "the potential has no spin, and was given Y in place of Gd"], "other_endings": [], "bonding": "shortest distance across 2.22 Å (Nb–O, the film's atom first); contacts within 1.17 times their covalent radii and 0.7 Å of both atoms' shortest: Nb–O 2.9 per nm² at 2.22 Å, As–Gd 8.6 per nm² at 3.08–3.43 Å, As–Sr 5.8 per nm² at 3.18 Å, Nb–Sr 2.9 per nm² at 3.86 Å", "structure": {"cell_A": [[3.45, 0.0, 0.0], [0.0, 10.054, 0.0], [0.0, 0.0, 48.0]], "symbols": "O O Sr Gd Gd O O O O Gd Gd Sr O O O O Sr Gd Gd O O O O Gd Gd Sr O O O O Sr Gd Gd O O O O Gd Gd Sr O O O O Sr Gd Gd O O O O Gd Gd Sr O O As Nb As Nb As Nb As Nb As Nb As Nb As Nb As Nb As Nb As Nb As Nb As Nb", "substrate_atoms": 56, "positions_from_the_learned_potential_A": [[0.86, 5.3, 6.76], [2.59, 2.18, 7.39], [0.86, 7.5, 7.52], [2.59, 4.38, 7.69], [0.86, 0.98, 7.89], [2.59, 9.36, 7.99], [2.59, 6.48, 9.01], [0.86, 3.81, 9.37], [0.86, 0.71, 10.03], [2.59, 9.22, 10.41], [0.86, 5.78, 10.46], [2.59, 2.59, 10.79], [0.86, 7.95, 11.22], [2.59, 5.13, 11.66], [2.59, 0.11, 12.45], [0.86, 2.87, 12.9], [2.59, 7.54, 13.26], [0.86, 0.75, 13.7], [2.59, 4.19, 13.72], [0.86, 5.76, 14.1], [0.86, 8.74, 14.83], [2.59, 1.31, 15.27], [2.59, 4.3, 16.0], [0.86, 5.86, 16.38], [2.59, 9.31, 16.4], [0.86, 2.51, 16.84], [2.59, 7.18, 17.2], [0.86, 9.95, 17.65], [0.86, 4.92, 18.44], [2.59, 2.15, 18.89], [0.86, 7.54, 19.25], [2.59, 4.28, 19.69], [0.86, 0.83, 19.71], [2.59, 9.33, 20.09], [2.59, 6.34, 20.82], [0.86, 3.72, 21.26], [0.86, 0.73, 21.99], [2.59, 9.22, 22.37], [0.86, 5.77, 22.39], [2.59, 2.51, 22.83], [0.86, 7.9, 23.19], [2.59, 5.13, 23.64], [2.59, 0.15, 24.38], [0.86, 2.93, 24.85], [2.59, 7.6, 25.26], [0.86, 0.76, 25.63], [2.59, 4.19, 25.7], [0.86, 5.78, 26.08], [0.86, 8.82, 26.75], [2.59, 1.5, 27.1], [2.59, 4.35, 28.14], [0.86, 6.05, 28.25], [2.59, 9.42, 28.44], [0.86, 2.51, 28.6], [2.59, 7.24, 28.85], [0.86, 0.33, 29.37], [2.55, 5.47, 41.24], [0.83, 7.14, 40.28], [0.83, 5.46, 38.26], [2.56, 7.14, 37.26], [0.83, 7.14, 35.32], [2.56, 5.47, 34.33], [2.56, 8.82, 31.53], [0.83, 0.44, 32.55], [2.55, 2.11, 41.24], [0.83, 3.79, 40.28], [0.83, 2.11, 38.26], [2.56, 3.79, 37.26], [0.83, 3.79, 35.32], [2.56, 2.11, 34.33], [2.56, 5.47, 31.53], [0.83, 7.14, 32.55], [2.55, 8.82, 41.24], [0.83, 0.44, 40.28], [0.83, 8.82, 38.26], [2.56, 0.44, 37.26], [0.83, 0.44, 35.32], [2.56, 8.82, 34.33], [2.56, 2.11, 31.53], [0.83, 3.79, 32.55]], "relaxed_positions_A": [[0.86, 5.3, 6.76], [2.59, 2.18, 7.39], [0.86, 7.5, 7.52], [2.59, 4.38, 7.69], [0.86, 0.98, 7.89], [2.59, 9.36, 7.99], [2.59, 6.48, 9.01], [0.86, 3.81, 9.37], [0.86, 0.71, 10.03], [2.59, 9.22, 10.41], [0.86, 5.78, 10.46], [2.59, 2.59, 10.79], [0.86, 7.95, 11.22], [2.59, 5.13, 11.66], [2.59, 0.11, 12.45], [0.86, 2.87, 12.9], [2.59, 7.54, 13.26], [0.86, 0.75, 13.7], [2.59, 4.19, 13.72], [0.86, 5.76, 14.1], [0.86, 8.74, 14.83], [2.59, 1.31, 15.27], [2.59, 4.3, 16.0], [0.86, 5.86, 16.38], [2.59, 9.31, 16.4], [0.86, 2.51, 16.84], [2.59, 7.18, 17.2], [0.86, 9.95, 17.65], [0.86, 4.92, 18.44], [2.59, 2.15, 18.89], [0.86, 7.54, 19.25], [2.59, 4.28, 19.69], [0.86, 0.83, 19.71], [2.59, 9.33, 20.09], [2.59, 6.34, 20.82], [0.86, 3.72, 21.26], [0.86, 0.73, 21.99], [2.59, 9.22, 22.37], [0.86, 5.77, 22.39], [2.59, 2.51, 22.83], [0.86, 7.9, 23.19], [2.59, 5.13, 23.64], [2.59, 0.14, 24.41], [0.86, 2.93, 24.86], [2.59, 7.61, 25.37], [0.86, 0.78, 25.63], [2.59, 4.21, 25.69], [0.86, 5.79, 26.11], [0.86, 8.93, 26.82], [2.59, 1.38, 27.21], [2.59, 4.23, 28.03], [0.86, 5.89, 28.32], [2.59, 9.39, 28.42], [0.86, 2.48, 28.66], [2.59, 7.21, 28.46], [0.86, 0.2, 29.69], [2.58, 5.25, 40.95], [0.86, 6.93, 39.99], [0.86, 5.25, 37.97], [2.59, 6.93, 36.97], [0.86, 6.96, 35.05], [2.59, 5.25, 34.09], [2.59, 8.41, 31.34], [0.86, 0.19, 31.91], [2.58, 1.9, 40.95], [0.86, 3.57, 39.99], [0.86, 1.9, 37.97], [2.59, 3.58, 36.97], [0.86, 3.54, 35.05], [2.59, 1.87, 34.03], [2.59, 5.23, 31.2], [0.86, 6.85, 32.35], [2.58, 8.6, 40.95], [0.86, 0.22, 39.99], [0.86, 8.6, 37.97], [2.59, 0.22, 36.97], [0.86, 0.23, 34.99], [2.59, 8.63, 34.04], [2.59, 2.04, 31.29], [0.86, 3.62, 32.35]], "largest_force_eV_per_A": 0.077}, "notes_on_the_results": {"warnings": ["The joined cell has rearranged, moving an atom of Nb in NbAs by 2.2 Å, and another search could end elsewhere.", "Alone, the slab of NbAs has rearranged, moving an atom of Nb by 2.1 Å, much as in the joined cell. Its bare levels are that slab's, and the work is measured against it.", "The 4f electrons of Gd are held in the core, as for a trivalent atom. The earlier builds, which ran the first relaxations and any first HSE06 run, had pslibrary's PAW files with an added f projector that was set by agreement with VASP.", "The new slab is one more start, and not a search of the face's reconstructions, and the second joined cell is one more placing. A lower joined cell would have a higher work, and could have another line-up and dipole. The comparison with measurements had each search's own bare slabs and joined cell, so it doesn't test a work that is found this way."]}, "run_times": ["structure search with the learned potential PET-MAD and D3 (80 atoms): 160 s on 16 vCPUs (AMD EPYC).", "r²SCAN+rVV10 potentials and edges of a bulk crystal in our DFT code (28 atoms): 7 s on 16 vCPUs (AMD EPYC).", "HSE06 band edges of a bulk crystal in our DFT code (28 atoms): 85 s on 60 vCPUs (AMD EPYC).", "r²SCAN+rVV10 relaxation of a slab in our DFT code, 2 runs (56 to 80 atoms): 165 to 1,230 s each on 16 vCPUs (AMD EPYC, Intel Xeon).", "r²SCAN+rVV10 single point of a slab in our DFT code, 2 runs (56 to 80 atoms): 252 to 988 s each on 16 vCPUs (Intel Xeon).", "r²SCAN+rVV10 relaxation of a slab in our DFT code (24 atoms): 43 s on 16 vCPUs (Intel Xeon).", "r²SCAN+rVV10 single point of a slab in our DFT code (24 atoms): 53 s on 16 vCPUs (Intel Xeon).", "r²SCAN+rVV10 single point of a slab in our DFT code, 3 runs (56 to 80 atoms): 55 to 228 s each on 16 vCPUs (AMD EPYC).", "r²SCAN+rVV10 single point of a slab in our DFT code, 2 runs (24 atoms): 27 to 79 s each on 8 vCPUs (AMD EPYC, Intel Xeon).", "potentials and band edges of a bulk crystal in our DFT code, in r²SCAN+rVV10 (28 atoms): 27 s on 16 vCPUs (AMD EPYC).", "r²SCAN+rVV10 relaxation of a slab in our DFT code (24 atoms): 100 s on 8 vCPUs (Intel Xeon).", "search of a film's placings with the learned potential PET-MAD and D3 (80 atoms): 46 s on 16 vCPUs (AMD EPYC).", "r²SCAN+rVV10 relaxation of a slab in our DFT code (80 atoms): 331 s on 16 vCPUs (AMD EPYC).", "HSE06 band edges of SrGd₂O₄, at listed points and over the zone, in our DFT code (28 atoms): 29 s on 16 vCPUs (AMD EPYC)."]}